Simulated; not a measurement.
{"formula": "Ce2PaO6", "space_group": "P-3m1", "property": "magnetic ground state among collinear orders", "method": {"name": "r²SCAN", "program": "dft", "known_error": "On compounds of Ce, Yb and the actinides in our tests, it told rightly whether a magnet has a net moment or is an antiferromagnet in 29 of 41, and gave moments to 30 of 43 that have no magnetic order. Its competing phases and elements may have used any of our builds. Put on one zero, their energies agreed within 0.13 meV per atom in nine of ten, but about one magnetic run in fifty ended in another state."}, "notes": ["The moments are spins alone, and a site's is that within a sphere whose radius is about 0.4 of its atom's shortest bond.", "A label such as O3 counts that element's sites, in the structure's order.", "The values with spin–orbit coupling rest on a further run, with no atom moved and the spins started along c. All the others leave it out.", "The polarisation is averaged over about 0.1 eV.", "Few compounds of Pa have been made, so a missing competing phase is likelier than usual.", "r²SCAN leaves the 4f electron of trivalent Ce at the Fermi level, which can make an insulator a metal. A partly filled 4f shell has several states in r²SCAN, and a calculation can end in one that is up to 0.1 eV per atom above the lowest.", "Without a U, r²SCAN can turn an insulating oxide or halide with moments into a metal.", "r²SCAN can give a metal moments that are too large, or that the real one lacks, and can choose the wrong order.", "The moment on Ce is the spin alone, without the orbital moment, which opposes the spin and is usually larger."], "caution": "Some of these results are doubtful; see the notes after them.", "structure": {"cell": {"a": 3.883, "c": 9.441}, "sites": [["Ce", "2d", "1/3", "2/3", 0.336], ["Pa", "1a", 0, 0, 0], ["O", "2c", 0, 0, 0.2302], ["O", "2d", "1/3", "2/3", 0.0682], ["O", "2d", "1/3", "2/3", 0.5865]], "relaxed_in": "r²SCAN", "starting_structure": "a guess, made by putting other elements into another crystal's structure, and relaxing or resizing it with learned potentials"}, "values": {"magnetic_order": "ferromagnetic", "kind_of_order_is_decided_in_this_method": false, "net_moment_μB_per_formula_unit": 1.0, "magnetisation_T": 0.095, "site_moments_μB": {"Ce": 0.5, "O3": -0.03}, "spin_polarisation_at_fermi_level_percent": 100, "whole_band_gap_of_the_insulating_spin_eV": 3.43, "with_spin_orbit": {"sizes_of_spin_moments_μB": {"Ce": 0.48}, "net_spin_moment_μB_per_formula_unit": 0.97}, "without_it_on_the_same_k_points": {"sizes_of_spin_moments_μB": {"Ce": 0.5}, "net_spin_moment_μB_per_formula_unit": 1.0}, "list_of_orders": [{"order": "parallel spins", "energy_meV_per_magnetic_atom": 0}, {"order": "spins opposed in none of the Ce–Ce pairs at 3.82 Å and 1/3 at 6.73 Å", "energy_meV_per_magnetic_atom": 0.2}, {"order": "spins opposed in 1/3 of the Ce–Ce pairs at 3.82 Å and 2/3 at 6.73 Å", "energy_meV_per_magnetic_atom": 4.7}, {"order": "spins opposed in 1/3 of the Ce–Ce pairs at 3.82 Å and 5/9 at 6.73 Å", "energy_meV_per_magnetic_atom": 4.8}, {"order": "spins opposed in all of the Ce–Ce pairs at 3.82 Å and none at 6.73 Å", "energy_meV_per_magnetic_atom": 36}]}, "ground_state": {"method": "r²SCAN", "program": "dft", "energy_above_hull_meV_per_atom": 0}, "notes_on_the_results": {"notes": ["By their coarse meshes of k-points, the list's energies can be several meV off.", "The magnetic order is undecided, since the lowest states are too close to rank with confidence. One of them has opposed spins and no net moment, and the values are for another.", "This is the lowest state found from 14 collinear starts. The list's distances and energies, per Ce, are from rougher runs with fewer k-points, on the structure relaxed from parallel spins. With the full k-points, and relaxed only where that promised a gain, the best other state lies 0.2 meV per Ce higher. The list leaves out further states, from +6.6 up.", "It is a half-metal, with its gap in the minority spin."]}}